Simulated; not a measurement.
{"property": "local vibrational modes of a defect", "host": "α-quartz SiO₂", "formula": "SiO2", "defect": "N on a site of O paired with an interstitial H", "symbol": "N_O–H_i", "charge": "0", "space_group_of_the_host": "P3_221", "series": ["Local modes of an interstitial H paired with another defect, in α-quartz SiO₂", "Local modes of N_O–H_i in α-quartz SiO₂, by charge", "Local modes of N_O–H_i(0) across hosts"], "method": "Every value is calculated by DFT, and not measured, in the plane-wave PAW program VASP 6.6.1, and is in the meta-GGA r²SCAN unless it's under another method's name. The cell has 72 sites, on the lattice of r²SCAN in our DFT code, with one mean-value k-point, a cutoff of 500 eV and the PAW files H_GW, N_GW_new, O_GW_new and Si. Each run began with a rough one in PBEsol. The form and spin that it starts from were the lowest at this charge in HSE06, in a search of many sites, shapes and spins in our DFT code, on an earlier build, in which this charge is stable for some Fermi levels. That leaves out states whose carrier spreads into the host's bands. Such a search misses a lower form in about 4% of cases. r²SCAN relaxed that start, and moved each light atom (H#1 and N#2) by ±0.02 Å along three axes. The other force constants began as the perfect supercell's in r²SCAN, with guessed springs for new bonds. Those that a local mode needs were then calculated, by further moves along it, until at least 95% of it lay along calculated moves. That analysis is by our own code. To compare methods, the screened hybrid HSE06 and the GGAs PBEsol and RPBE were each set to relax the defect in that cell, and to move it there along the highest of those modes, up to three (only the highest of a degenerate set), allowing for a small change in their shape. All keep that one lattice. Each method's own would change its values. A stretch's anharmonic levels solve Schrödinger's equation on r²SCAN's curve along that mode alone. That leaves out its coupling to bends, rotation and the neighbours' own motion, which matters most for H between two atoms or in a strong hydrogen bond. There is no dispersion term, spin–orbit coupling, temperature or zero-point expansion of the lattice.", "lab_check": "For modes of H, r²SCAN passed a check against 43 measured lines, mostly stretches, in Si, Ge, III–V and II–VI compounds and oxides. Taking the anharmonic fundamental where one is given, it was 3.3% off on average and 12% at worst, and its changes between defects in one host were 15% off, with the right sign in all 61 that were over 3%. Ten of those stretches have only a harmonic value, which was 5% too high on average. With the same anharmonic shifts, HSE06 was about 4% off (mostly too high), PBEsol 6% (mostly too low) and RPBE 3%. For modes of heavier atoms, r²SCAN passed a check against 45 measured lines in semiconductors, with none in an oxide. It found no mode for one. Its harmonic values of the rest were 2.0% off on average and 9% at worst, and its changes between defects in one host were 8% off, with the right sign in 269 of the 270 that were over 3%. HSE06 was about 2% off, and PBEsol and RPBE 3 to 4% too low. Over both H and heavier atoms, 45 isotope shifts were 4.6% off. Most of the measured lines were read in abstracts, reviews and tables, and no mode in a gap of the host's bands was among them.", "known_error": "In 95 defects in oxides, nitrides and other crystals with wide gaps, a cell of about twice this size changed local modes by 0.5% on average and 2.6% at most, but for one that relaxed otherwise. A 2×2×2 k-mesh changed those of about 120 defects by 0.2% on average and 3% at most. Harder PAW files at 950 eV changed 115 defects' modes by 0.5% on average and 7% at most. Moving every atom changed three defects' by at most 0.2%. A mode near a band's edge can count as local in one cell and not in another, and one can be missed if it's weakly localised, above all in a gap, or if it lies mostly on a displaced neighbour. Under 1,000 cm⁻¹ HSE06's values, which come from its forces, are now and then rough. ", "definitions": "A local mode here lies outside the perfect crystal's phonon bands (over 1% above their top, or in a gap and 2.5% clear of them), and has at least 30% of its kinetic energy on the light atoms and their neighbours. The defect's other atoms may have modes of their own, which are given apart, and only where they were calculated and lie over 2% above the bands. The point group is that of the atoms within about 3 Å of the defect, to 0.05 Å. Modes that it makes degenerate are given as one, at their mean, since the cell's shape and its k-points can split them, and can lower the point group too. Wavenumbers are harmonic unless they're called anharmonic, and are for each element's commonest isotope. Whether a mode shows in infrared absorption or Raman scattering isn't calculated. A light atom's force constants and own wavenumbers are with every other atom held, along its three principal axes, and aren't lines of a spectrum. Its quartiles are those of the wavenumbers among which its kinetic energy along that axis is shared once all atoms move. Inside the host's bands these are rough, since they rest mostly on the perfect crystal's force constants, and are no sharp lines. A small v is a vacancy.", "structure_in_r²SCAN": {"shape": "One H lies between the sites, with 1 N at 1.02 Å, 2 Si at 2.25 to 2.28 Å and 3 O at 2.39 to 2.57 Å. One N lies on a 2-fold site of O, with 1 H at 1.02 Å and 2 Si at 1.69 to 1.70 Å. Those two atoms are 1.02 Å apart.", "point_group": "C1", "atoms_Å": {"H#1": "0.000 0.000 0.000", "N#2": "-0.152 0.999 -0.105", "Si#3": "-1.647 1.434 0.556", "Si#4": "0.865 1.687 -1.275", "O#5": "-0.180 -2.316 -0.569"}, "largest_force_left_eV/Å": 0.006}, "electrons_in_r²SCAN": {"net_spin_μB": 0, "least_gap_within_one_spin_at_the_k_point_eV": 6.2, "energies_of_other_net_spins_above_it_unrelaxed_eV": {"2 μB": 6.69}}, "top_of_the_host's_phonon_bands_in_r²SCAN": "1226 cm⁻¹, from the force constants of a perfect cell of 144 sites. Those lack the long-range field of the longest longitudinal optical waves, which may lie higher, or in a gap. Without that field a gap among the optical bands can also close, and a mode in it then isn't listed.", "local_modes": [{"r²SCAN_wavenumber_cm⁻¹": 3494, "degeneracy": 1, "lies": "185% above the host's phonon bands", "motion": "It mainly stretches N#2–H#1.", "shares_of_its_kinetic_energy": {"H#1": 0.94, "N#2": 0.06}, "moves_for_a_longest_of_1": {"H#1": "0.16 -0.98 0.11", "N#2": "-0.01 0.07 -0.01"}, "changes_of_bonds_with_those_moves": {"H#1–N#2": 1.07}, "direction_of_H#1's_move": "84° from the c axis", "isotopes_in_r²SCAN": [{"change": "D in place of H at H#1", "wavenumber_cm⁻¹": 2551, "shift_cm⁻¹": -942.4, "ratio_of_H's_to_D's": 1.369}, {"change": "¹⁵N in place of ¹⁴N at N#2", "wavenumber_cm⁻¹": 3486, "shift_cm⁻¹": -7.4}], "anharmonic_in_r²SCAN": {"fundamental_cm⁻¹": 3357, "change_from_the_harmonic_%": -3.9, "first_overtone_cm⁻¹": 6575, "fundamental_with_D_cm⁻¹": 2479, "ratio_of_H's_to_D's": 1.354, "change_in_N#2–H#1_in_Å_and_energy_in_eV": ["-0.258 2.605", "-0.129 0.467", "0.000 0.000", "0.129 0.270", "0.258 0.850", "0.387 1.524"]}, "by_method_cm⁻¹": {"r²SCAN": 3494, "HSE06": 3540, "PBEsol": 3383, "RPBE": 3460}, "methods'_range_as_%_of_their_mean": 4.5}, {"r²SCAN_wavenumber_cm⁻¹": 1253, "degeneracy": 1, "lies": "2% above the host's phonon bands, but so near them that the longest longitudinal optical waves, which the cell lacks, may reach it", "motion": "H#1 moves across its bond to N#2: a bend, or wag.", "shares_of_its_kinetic_energy": {"H#1": 0.53, "N#2": 0.32, "Si#4": 0.02, "Si#3": 0.02}, "moves_for_a_longest_of_1": {"H#1": "0.82 0.06 -0.57", "N#2": "-0.17 -0.02 0.12"}, "changes_of_bonds_with_those_moves": {"N#2–Si#3": -0.22, "N#2–Si#4": 0.22}, "direction_of_H#1's_move": "55° from the c axis", "isotopes_in_r²SCAN": [{"change": "D in place of H at H#1", "no_value": "It then mixes with other modes, or no longer counts as local."}, {"change": "¹⁵N in place of ¹⁴N at N#2", "wavenumber_cm⁻¹": 1241, "shift_cm⁻¹": -12.5}], "by_method_cm⁻¹": {"r²SCAN": 1253, "HSE06": 1265, "PBEsol": 1214, "RPBE": 1221}, "methods'_range_as_%_of_their_mean": 4.1}, {"r²SCAN_wavenumber_cm⁻¹": 1012, "degeneracy": 1, "lies": "in the gap between the host's phonon bands, from 861 to 1062 cm⁻¹", "motion": "N#2 moves to and fro between Si#3 and Si#4, lengthening one distance as it shortens the other: an asymmetric stretch.", "shares_of_its_kinetic_energy": {"N#2": 0.42, "H#1": 0.27, "Si#3": 0.11, "Si#4": 0.1}, "moves_for_a_longest_of_1": {"H#1": "0.82 0.06 -0.57", "N#2": "0.27 0.02 -0.19", "Si#3": "-0.11 0.04 0.04", "Si#4": "-0.07 -0.05 0.08"}, "changes_of_bonds_with_those_moves": {"N#2–Si#3": 0.44, "N#2–Si#4": -0.42}, "direction_of_N#2's_move": "55° from the c axis", "isotopes_in_r²SCAN": [{"change": "D in place of H at H#1", "no_value": "It then mixes with other modes, or no longer counts as local."}, {"change": "¹⁵N in place of ¹⁴N at N#2", "wavenumber_cm⁻¹": 997, "shift_cm⁻¹": -15.1}], "by_method_cm⁻¹": {"r²SCAN": 1012, "HSE06": 1019, "PBEsol": 986, "RPBE": 983}, "methods'_range_as_%_of_their_mean": 3.6}], "light_atoms_in_r²SCAN": [{"atom": "H#1", "neighbours_Å": {"N#2": 1.016}, "nearest_N_O_or_F_that_it_faces": "O#5, at 2.39 Å from it and 3.35 Å from N#2, with an angle of 156° at the H", "principal_axes": [{"axis": "0.16 -0.98 0.11", "force_constant_eV/Å²": 42.4, "own_wavenumber_cm⁻¹": 3383, "quartiles_cm⁻¹": [3490, 3490, 3490]}, {"axis": "0.82 0.07 -0.57", "force_constant_eV/Å²": 4.87, "own_wavenumber_cm⁻¹": 1146, "quartiles_cm⁻¹": [1010, 1250, 1250]}, {"axis": "0.55 0.18 0.81", "force_constant_eV/Å²": 0.58, "own_wavenumber_cm⁻¹": 397, "quartiles_cm⁻¹": [280, 360, 460]}], "harmonic_zero_point_energy_saved_by_D_meV": 86}, {"atom": "N#2", "neighbours_Å": {"H#1": 1.016, "Si#3": 1.692, "Si#4": 1.695}, "principal_axes": [{"axis": "-0.12 0.97 -0.19", "force_constant_eV/Å²": 55.7, "own_wavenumber_cm⁻¹": 1040, "quartiles_cm⁻¹": [310, 560, 790]}, {"axis": "0.82 -0.01 -0.57", "force_constant_eV/Å²": 53.2, "own_wavenumber_cm⁻¹": 1017, "quartiles_cm⁻¹": [1010, 1010, 1250]}, {"axis": "-0.55 -0.23 -0.80", "force_constant_eV/Å²": 6.81, "own_wavenumber_cm⁻¹": 364, "quartiles_cm⁻¹": [190, 360, 430]}]}], "bonds_by_method_Å": {"H#1–N#2": {"r²SCAN": 1.016, "HSE06": 1.014, "PBEsol": 1.028, "RPBE": 1.02}, "H#1···O#5": {"r²SCAN": 2.391, "HSE06": 2.384, "PBEsol": 2.345, "RPBE": 2.383}}, "host_crystal": {"primitive_cell_Å": ["4.9192 0.0000 0.0000", "-2.4596 4.2602 0.0000", "0.0000 0.0000 5.4160"], "supercell_matrices": {"72 sites": [[-1, -2, -1], [1, 2, -1], [2, 0, -1]]}}, "run_times": ["r²SCAN relaxation, force constants and local modes, in VASP, in the small cell (73 atoms): 1,536 s on 16 vCPUs (Intel Xeon).", "HSE06 relaxation and displacements, in VASP, in the small cell (73 atoms): 1,474 s on 16 vCPUs (AMD EPYC).", "PBEsol relaxation and displacements, in VASP, in the small cell (73 atoms): 320 s on 16 vCPUs (AMD EPYC).", "RPBE relaxation and displacements, in VASP, in the small cell (73 atoms): 328 s on 16 vCPUs (AMD EPYC).", "r²SCAN single point at another spin, in VASP, in the small cell (73 atoms): 85 s on 16 vCPUs (AMD EPYC)."]}